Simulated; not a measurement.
{"series": "the Hf 4f line of Hf that is bonded to four O and one N at an interface, from that of the amorphous HfO₂ there, by the stack", "what_changes": "the stack, and the atom's own place and strain", "about": "These values are gathered from the members' own records, and the series may have further members that aren't given here. A pair of members is compared in the methods that have both. The methods disagree on it if two put it in opposite orders, each by more than any stated margin, and it's otherwise too close to tell if one is within that margin. Signs are counted likewise. A percentage is null where the mean size is within the margin. Agreement between methods doesn't show that they're right.", "quantities": [{"quantity": "its shift, in eV", "methods_and_checks": [{"for": ["Hf252 in a stack of HfO₂ on GaN(0001), 1.1 Å into the amorphous HfO₂ from interface 2"], "about": "XPS binding energies by ΔSCF in VASP 6.6.1, with plane waves to 420 eV and PAW potentials, in the screened hybrid HSE06, the meta-GGA r²SCAN and the GGA PBEsol, each self-consistent. A binding energy is the total energy with one core electron taken from one atom, less the ground state's, with the atoms held. The valence electrons relax about the hole. The hole is spherical and has no spin, and the other core electrons are frozen, so there are no multiplets, spin–orbit splittings, satellites or widths. The structures were relaxed beforehand in our DFT code's HSE06. The runs have the one k-point (¼, ¼, ¼). The electron leaves the cell, and the hole's periodic images are removed by this study's own solution of Komsa and Pasquarello's model, with the layers' calculated optical permittivities. That leaves a lone hole at its nearest interface, with the thick layer on each side going on for ever, and with any layer of under 8.5 Å between them as it is. No layer has free carriers. Each binding energy is calculated as a difference from the same line in a gas. A shift uses no measured value. The valence edge of GaN is its bulk's, at the layer's middle in the clean stack, in each functional's own bands, and a crystal's includes spin–orbit coupling. Its distance from this cell's last filled level is our DFT code's, with r²SCAN's for PBEsol. A measurement from the Fermi level is higher by that level's height over the edge. Against measurements, this study's HSE06 values (r²SCAN's at metals) were off on average by 0.32 eV (28.4%) in 55 shifts of atoms at interfaces or defects (with the right sign in 50 of the 51 of 0.3 eV or more), 0.33 eV (12.1%) in 16 shifts between layers (with the right sign in 16 of the 16 of 0.3 eV or more) and 0.42 eV (42% of a typical shift of 1 eV) in 38 lines counted from another element's or from a metal's Fermi level. Our marks are 25% with nine right signs in ten for each of the first two groups, and 0.5 eV for the third. By those, the first misses. Without GeO₂'s values, whose miss led us to change Ge's PAW file, the first group was 0.29 eV (26.6%) off, and the first misses. 49 more measured values have no calculated one. A measured peak's assignment to a bonding is itself often inferred, and some were measured on another shell, as Ga's and Ge's 3d. As a test of the frozen core, HSE06's shifts between gas molecules were set against all-electron ΔSCF in PySCF: Hf 4f was, on average over 3 shifts, 0.29 eV (21%) too large. Each value is one atom's, in one small model, and atoms of one bonding differ by a few tenths of an eV in a glass. The core is frozen but for the hole."}, {"for": ["Hf269 in a stack of HfO₂/nitrided SiO₂ on Si(001), 0.4 Å into the amorphous HfO₂ from interface 3"], "about": "XPS binding energies by ΔSCF in VASP 6.6.1, with plane waves to 420 eV and PAW potentials, in the screened hybrid HSE06, the meta-GGA r²SCAN and the GGA PBEsol, each self-consistent. A binding energy is the total energy with one core electron taken from one atom, less the ground state's, with the atoms held. The valence electrons relax about the hole. The hole is spherical and has no spin, and the other core electrons are frozen, so there are no multiplets, spin–orbit splittings, satellites or widths. The structures were relaxed beforehand in our DFT code's HSE06. The runs have the one k-point (¼, ¼, ¼). The electron leaves the cell, and the hole's periodic images are removed by this study's own solution of Komsa and Pasquarello's model, with the layers' calculated optical permittivities. That leaves a lone hole at its nearest interface, with the thick layer on each side going on for ever, and with any layer of under 8.5 Å between them as it is. No layer has free carriers. Each binding energy is calculated as a difference from the same line in a gas. A shift uses no measured value. The valence edge of Si is its bulk's, at the layer's middle in the clean stack, in each functional's own bands, and a crystal's includes spin–orbit coupling. Its distance from this cell's last filled level is our DFT code's, with r²SCAN's for PBEsol. A measurement from the Fermi level is higher by that level's height over the edge. Against measurements, this study's HSE06 values (r²SCAN's at metals) were off on average by 0.32 eV (28.4%) in 55 shifts of atoms at interfaces or defects (with the right sign in 50 of the 51 of 0.3 eV or more), 0.33 eV (12.1%) in 16 shifts between layers (with the right sign in 16 of the 16 of 0.3 eV or more) and 0.42 eV (42% of a typical shift of 1 eV) in 38 lines counted from another element's or from a metal's Fermi level. Our marks are 25% with nine right signs in ten for each of the first two groups, and 0.5 eV for the third. By those, the first misses. Without GeO₂'s values, whose miss led us to change Ge's PAW file, the first group was 0.29 eV (26.6%) off, and the first misses. 49 more measured values have no calculated one. A measured peak's assignment to a bonding is itself often inferred, and some were measured on another shell, as Ga's and Ge's 3d. As a test of the frozen core, HSE06's shifts between gas molecules were set against all-electron ΔSCF in PySCF: Hf 4f was, on average over 3 shifts, 0.29 eV (21%) too large. Each value is one atom's, in one small model, and atoms of one bonding differ by a few tenths of an eV in a glass. The core is frozen but for the hole."}], "members": [{"member": "Hf252 in a stack of HfO₂ on GaN(0001), 1.1 Å into the amorphous HfO₂ from interface 2", "HSE06": 0.42, "r²SCAN": 0.37, "PBEsol": 0.38}, {"member": "Hf269 in a stack of HfO₂/nitrided SiO₂ on Si(001), 0.4 Å into the amorphous HfO₂ from interface 3", "HSE06": -0.65, "r²SCAN": -0.61, "PBEsol": -0.52}], "agreement": {"margin": 0.1, "all methods": {"on_each_member's_sign": {"agree": 2, "disagree": 0}, "on_each_pair's_order": {"agree": 1, "disagree": 0}}, "r²SCAN against HSE06": {"on_each_member's_sign": {"agree": 2, "disagree": 0}, "on_each_pair's_order": {"agree": 1, "disagree": 0}, "mean_difference": -0.005, "mean_absolute_difference_as_percent_of_the_mean_size": 8.4, "mean_absolute_difference_in_changes_between_members_as_percent_of_their_mean_size": 8.4}, "PBEsol against HSE06": {"on_each_member's_sign": {"agree": 2, "disagree": 0}, "on_each_pair's_order": {"agree": 1, "disagree": 0}, "mean_difference": 0.045, "mean_absolute_difference_as_percent_of_the_mean_size": 15.9, "mean_absolute_difference_in_changes_between_members_as_percent_of_their_mean_size": 15.9}}}]}